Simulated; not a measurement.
{"series": "Pairs of an interstitial H with a defect on a site of Hf in polar Hf0.5Zr0.5O2 with its cations ordered, at the charge 0", "what_changes": "the partner", "about": "These values are gathered from the members' own records, and the series may have further members that aren't given here. A pair of members is compared in the methods that have both. The methods disagree on it if two put it in opposite orders, each by more than any stated margin, and it's otherwise too close to tell if one is within that margin. Signs are counted likewise. A percentage is null where the mean size is within the margin. Agreement between methods doesn't show that they're right.", "quantities": [{"quantity": "the relaxation volume, in Å³", "methods_and_checks": ["Plane-wave PAW DFT, from supercells' stresses, with each method on its own lattice. Against measurements, and as a share of their mean size, HSE06 missed the volumes of 12 dopants in Si, Ge, GaAs and diamond by 20% on average, the pressure shifts of 16 levels in Si, Ge, GaAs and InP by 19%, and the traceless dipoles of 6 defects in Si and diamond by 26%, with every clear sign right. Most of those levels' shifts are largely the band's own. No other host was checked, and so no oxide or nitride."], "members": [{"member": "Al on a site of Hf", "HSE06": -0.8, "DD-r²SCAN": -1.0, "r²SCAN": -0.7}, {"member": "Ga on a site of Hf", "HSE06": 1.2, "DD-r²SCAN": 0.8, "r²SCAN": 1.2}, {"member": "La on a site of Hf", "HSE06": 15.2, "DD-r²SCAN": 15.1, "r²SCAN": 15.4}, {"member": "Sc on a site of Hf", "HSE06": 1.6, "DD-r²SCAN": 1.6, "r²SCAN": 1.6}, {"member": "Ta on a site of Hf", "HSE06": -1.4, "DD-r²SCAN": -1.2, "r²SCAN": -0.9}, {"member": "Ti on a site of Hf", "HSE06": -0.3, "DD-r²SCAN": -0.3, "r²SCAN": -0.4}, {"member": "W on a site of Hf", "HSE06": -2.1, "DD-r²SCAN": -1.8, "r²SCAN": -1.6}, {"member": "Y on a site of Hf", "HSE06": 8.0, "DD-r²SCAN": 8.0, "r²SCAN": 8.1}], "agreement": {"margin": 0.7, "all methods": {"on_each_member's_sign": {"agree": 6, "disagree": 0, "too_close_to_tell": 2}, "on_each_pair's_order": {"agree": 23, "disagree": 0, "too_close_to_tell": 5}}, "DD-r²SCAN against HSE06": {"on_each_member's_sign": {"agree": 7, "disagree": 0, "too_close_to_tell": 1}, "on_each_pair's_order": {"agree": 24, "disagree": 0, "too_close_to_tell": 4}, "mean_difference": -0.025, "mean_absolute_difference_as_percent_of_the_mean_size": 3.9, "mean_absolute_difference_in_changes_between_members_as_percent_of_their_mean_size": 4.1}, "r²SCAN against HSE06": {"on_each_member's_sign": {"agree": 6, "disagree": 0, "too_close_to_tell": 2}, "on_each_pair's_order": {"agree": 23, "disagree": 0, "too_close_to_tell": 5}, "mean_difference": 0.163, "mean_absolute_difference_as_percent_of_the_mean_size": 4.9, "mean_absolute_difference_in_changes_between_members_as_percent_of_their_mean_size": 4.1}}}]}